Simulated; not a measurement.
{"material": "P-3m1 GeSb₄Te₇(0001) on Pnma Sr₂Ge(001)", "family": "junctions of semiconductors and insulators", "design": {"substrate": "Sr2Ge", "film": "GeSb4Te7", "fit": 1}, "method": "Our DFT code. r²SCAN+rVV10 with PAW at 480 eV and a dipole correction, on two stoichiometric slabs that meet at one interface, in vacuum. A metal's slab is about 12 Å thick, and another's about 18 to 22 Å, or less in the densest crystals. The learned potential PET-MAD, with D3, thins the strained film, relaxes each slab's far face, and searches the placings of a few stored endings. It moves a magnetic metal, and some other magnets, only as a whole, and those thin as a usual metal does. For up to three pairs of endings, DFT then relaxes up to 6 Å on each side of the interface, with the rest of the film rigid, and the same atoms of each slab alone. The values are those of the pair with the highest work of separation less the cost of its two cuts, which is the potential's less what the bare slabs gain in DFT. Band edges are the unstrained bulk crystals' in HSE06, plus spin–orbit shifts from r²SCAN in VASP where an element is as heavy as Cu (in a magnet, only with Se, Br, Te or I). They are lined up by the atoms' potentials in each slab's middle, and followed to the interface along any field there. Where a metal's carriers enter r²SCAN's own bands, they are read just behind the relaxed atoms. The crystals were relaxed once beforehand in VASP's r²SCAN+rVV10, and PET-MAD ranked their faces.", "check_against_measurements": {"summary": "The valence offsets were compared with published measurements on 103 pairs, whatever face was measured, and the conduction offsets on 40, many of them derived from measured gaps. They were 0.91 and 0.93 eV off (root mean square). Half of the valence offsets were within 0.38 eV, but 19 missed by over 1 eV, and the worst by 3.9 eV. Sorted afterwards, those with a face that is said to be made neutral by a partly filled plane, or with a warning of a field, did no better than predicting no change, and those with a gap of over 6 eV were about 1.2 eV off. The work and the dipole are unchecked. About a fifth of the library was added after this comparison: most of its magnets, ordered alloys and semimetals, every crystal of over 24 atoms, and those with Pr, Nd or a noble gas.", "properties": {"valence offset": {"bar": "missed, with a mean error in a change of 0.92 eV, against a bar of 0.35 and 1.76 for predicting no change", "least_change_taken_as_resolved": "0.95 eV"}, "conduction offset": {"bar": "missed, with a mean error in a change of 0.70 eV, against a bar of 0.35 and 1.42 for predicting no change", "least_change_taken_as_resolved": "0.95 eV"}}}, "no_result": "The band edges of bulk GeSb₄Te₇ couldn't be calculated, so no DFT was run on the interface. The electrons did not reach self-consistency.", "run_times": ["r²SCAN+rVV10 potentials and edges of a bulk crystal in our DFT code, 2 runs (12 atoms): 7 to 17 s each on 16 vCPUs (AMD EPYC).", "HSE06 band edges of a bulk crystal in our DFT code, 2 runs (12 atoms): 15 to 36 s each on 16 vCPUs (AMD EPYC, Intel Xeon).", "structure search with the learned potential PET-MAD and D3 (186 atoms): 406 s on 16 vCPUs (AMD EPYC)."]}